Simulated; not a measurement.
{"formula": "Rb5V2S6", "space_group": "C2/c", "property": "a calculation that gave no result", "of": {"calculation": "a fit to the energies of spin orders", "settings": {"transition": "Néel"}}, "method": {"name": "a fit to the energies of spin orders, for the crystal as relaxed in r²SCAN+rVV10", "program": "The DFT code for the ground state"}, "notes": ["The remaining notes are on the crystal's structure and ground state.", "Without a U, the gap in r²SCAN+rVV10 of a compound with moments on an open d shell can be several times too narrow.", "r²SCAN+rVV10 can choose the wrong magnetic order, or give one to a crystal that really has none."], "caution": "The crystal's structure or ground state is in some doubt; see the notes after the results.", "structure": {"cell": {"a": 12.637, "b": 8.004, "c": 16.944, "beta": 102.31}, "sites": [["Rb", "4e", 0, 0.1122, 0.25], ["Rb", "8f", 0.0639, 0.2424, 0.9982], ["Rb", "8f", 0.1604, 0.4169, 0.7225], ["V", "8f", 0.2292, 0.3518, 0.432], ["S", "8f", 0.0665, 0.4384, 0.3739], ["S", "8f", 0.1472, 0.0576, 0.6333], ["S", "8f", 0.2267, 0.0671, 0.4367]], "relaxed_in": "r²SCAN+rVV10", "starting_structure": "a guess, made by putting other elements into another crystal's structure, and relaxing or resizing it with learned potentials"}, "ground_state": {"method": "r²SCAN+rVV10", "program": "dft", "energy_above_hull_meV_per_atom": 0, "magnetic_order": "antiferromagnetic", "kind_of_order_is_decided_in_this_method": false}, "notes_on_the_results": {"notes": ["Like atoms have unlike moments in this crystal, so its orders don't differ by their spins' directions alone.", "The remaining notes are on the crystal's structure and ground state.", "The magnetic order is undecided, since the lowest states are too close to rank with confidence.", "In its magnetic order, a distortion shifts atoms by up to 0.06 Å, which is averaged out in the structure that is given."]}}